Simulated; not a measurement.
{"material": "amorphous Ge₂₃Si₁₆As₇Se₂₉.₇S₂₄.₃", "family": "chalcogenide glasses", "design": {"Ge": 23, "As": 7, "Sb": 0, "Si": 16, "Ga": 0, "chalcogens": {"Se": 55, "S": 45}}, "nominal_atomic_percent": {"Ge": 23, "Si": 16, "As": 7, "Se": 29.7, "S": 24.3}, "method": "One small cell of this glass, which a learned potential quenched from the melt. r²SCAN-D3 in the DFT code relaxed the atoms without spin, in a cell whose volume the potential had set, and HSE06 was run on the result. A gap lies between a cell's highest filled and lowest empty levels at Γ. The gap without tail states leaves about four orbitals per hundred atoms out of each band. The formation energy is from the elements' crystals, with no correction. The quench is many orders of magnitude faster than any real melt's, and the glass has no hydrogen or pores, so a deposited film may be denser or lighter. This composition may crystallise or unmix when it is really melted. In tests r²SCAN-D3 lowered the potential's resting cells by 20 to 75 meV/atom, so the potential's structures are approximate.", "check_against_measurements": "None of these values has been checked against measurements.", "atoms_in_the_cell": {"As": 6, "Ge": 19, "S": 20, "Se": 24, "Si": 13}, "shows_crystalline_order": false, "formation_energy_ev_per_atom": -0.273, "r2scan_gap_ev": 0.98, "r2scan_gap_without_tail_states_ev": 1.937, "hse06_gap_ev": 1.379, "hse06_gap_without_tail_states_ev": 2.42, "relaxation": {"converged": true, "steps": 12, "energy_change_ev": -1.607, "largest_force_left_ev_per_angstrom": 0.056}, "structure_from_the_learned_potential": {"cubic_cell_side_angstrom": 13.246, "positions_angstrom": {"As": [[3.016, 11.159, 9.685], [1.787, 2.932, 1.956], [9.285, 4.232, 11.336], [10.59, 2.532, 1.23], [4.292, 7.029, 9.362], [4.186, 13.017, 6.535]], "Ge": [[12.14, 0.083, 9.04], [0.767, 10.9, 0.504], [7.941, 6.393, 1.524], [7.658, 5.338, 7.823], [11.704, 12.231, 12.771], [2.846, 11.082, 5.712], [4.062, 9.159, 10.559], [9.674, 8.203, 8.186], [7.635, 10.918, 9.638], [5.329, 11.547, 12.941], [2.007, 9.972, 7.76], [1.977, 0.387, 1.436], [9.083, 6.651, 11.056], [5.408, 5.288, 3.896], [1.626, 3.228, 10.322], [0.473, 2.149, 12.374], [0.754, 5.737, 7.676], [12.235, 8.561, 6.266], [11.247, 4.976, 8.782]], "S": [[7.965, 9.708, 4.741], [9.162, 6.763, 3.437], [3.022, 6.711, 12.956], [12.965, 9.344, 1.872], [4.41, 2.639, 4.629], [7.624, 1.25, 3.044], [6.29, 12.838, 9.568], [4.327, 0.511, 1.854], [11.353, 10.129, 4.774], [11.918, 2.044, 7.717], [0.793, 9.323, 11.976], [5.014, 4.122, 1.417], [0.933, 8.378, 4.93], [10.578, 0.237, 4.9], [7.687, 7.268, 9.357], [9.971, 12.759, 8.331], [9.81, 11.167, 11.886], [3.697, 3.855, 11.106], [3.151, 5.837, 4.212], [1.943, 0.415, 12.341]], "Se": [[11.566, 1.157, 11.464], [8.761, 7.876, 13.067], [11.171, 7.331, 10.045], [2.663, 7.582, 7.66], [9.924, 5.991, 6.9], [0.869, 2.918, 4.164], [0.81, 5.631, 10.356], [10.47, 4.716, 0.145], [6.248, 12.665, 5.341], [7.148, 10.974, 1.295], [10.512, 12.568, 1.64], [7.768, 0.811, 12.638], [8.442, 2.333, 6.412], [10.372, 3.547, 3.411], [6.211, 9.627, 11.435], [5.97, 7.541, 2.487], [2.456, 3.949, 7.306], [6.919, 4.353, 11.842], [3.513, 10.074, 0.938], [4.285, 9.617, 4.467], [12.949, 10.17, 8.033], [6.358, 6.72, 6.008], [5.976, 9.79, 7.726], [1.2, 11.892, 4.148]], "Si": [[8.233, 2.132, 1.211], [4.06, 2.479, 2.508], [9.245, 1.807, 4.343], [2.745, 8.772, 12.48], [6.124, 10.42, 5.498], [8.76, 12.139, 0.218], [10.267, 1.017, 6.895], [7.466, 7.705, 4.239], [7.149, 4.186, 0.862], [2.707, 3.958, 5.044], [4.906, 11.76, 8.423], [13.241, 9.954, 3.868], [3.008, 5.844, 10.99]]}}, "structure_relaxed_by_dft": {"cubic_cell_side_angstrom": 13.246, "positions_angstrom": {"As": [[3.023, 11.103, 9.735], [1.792, 3.277, 1.615], [9.468, 4.233, 11.372], [10.765, 2.521, 1.38], [4.271, 7.02, 9.31], [4.06, 12.96, 6.608]], "Ge": [[12.34, 0.455, 9.086], [0.795, 10.509, 0.797], [8.033, 6.366, 1.475], [7.738, 5.388, 7.752], [11.63, 12.06, 12.38], [2.837, 10.959, 5.739], [4.061, 9.1, 10.614], [9.724, 8.366, 7.808], [7.728, 10.79, 9.713], [5.251, 11.537, 12.917], [1.963, 9.982, 7.847], [1.913, 0.52, 1.561], [9.234, 6.669, 10.987], [5.477, 5.235, 3.913], [1.74, 3.037, 10.219], [0.537, 1.998, 12.247], [0.745, 5.788, 7.9], [11.852, 9.073, 6.559], [11.406, 5.392, 8.602]], "S": [[7.925, 9.84, 4.633], [9.262, 6.949, 3.308], [3.216, 6.565, 12.976], [0.253, 8.681, 2.171], [4.158, 2.704, 4.519], [7.727, 1.154, 3.074], [6.389, 12.743, 9.556], [4.318, 0.565, 1.791], [11.239, 10.066, 4.608], [11.917, 2.326, 7.663], [0.763, 9.088, 12.126], [5.1, 4.118, 1.352], [0.375, 8.037, 5.52], [10.613, 0.312, 4.983], [7.616, 7.059, 9.506], [10.21, 12.865, 8.421], [9.374, 11.276, 11.679], [3.749, 3.719, 11.123], [3.268, 5.981, 4.121], [1.691, 0.142, 12.482]], "Se": [[11.529, 1.306, 11.554], [8.96, 7.837, 13.059], [11.157, 7.688, 9.859], [2.586, 7.549, 7.649], [9.986, 6.059, 6.709], [0.701, 3.355, 3.777], [0.879, 5.446, 10.394], [10.575, 4.692, 0.206], [6.07, 12.708, 5.364], [7.043, 11.046, 1.366], [10.572, 12.39, 1.391], [7.743, 0.921, 12.718], [8.427, 2.363, 6.472], [10.267, 3.648, 3.5], [6.194, 9.548, 11.527], [6.016, 7.476, 2.451], [2.147, 3.946, 7.124], [7.06, 4.343, 11.858], [3.494, 9.98, 0.966], [4.263, 9.595, 4.42], [12.977, 10.525, 8.182], [6.485, 6.837, 5.998], [5.844, 9.74, 7.66], [1.074, 11.601, 4.333]], "Si": [[8.406, 2.107, 1.285], [3.973, 2.52, 2.355], [9.249, 1.838, 4.418], [2.764, 8.635, 12.52], [6.07, 10.451, 5.486], [8.626, 12.159, 0.235], [10.325, 1.122, 6.959], [7.526, 7.796, 4.181], [7.232, 4.108, 0.87], [2.541, 4.138, 4.823], [4.919, 11.714, 8.45], [13.218, 9.556, 4.039], [3.115, 5.738, 11.017]]}}, "run_times": ["a learned potential's quench at 0.5 K/ps in LAMMPS, 4 melts to a run, 4 runs (399 to 400 atoms): 4,728 to 6,853 s each on 4 vCPUs (AMD EPYC, Intel Xeon).", "a learned potential's quench of 6 small cells in LAMMPS (82 atoms): 358 s on 4 vCPUs (AMD EPYC).", "r²SCAN-D3 relaxation, 6 runs (77 to 83 atoms): 83 to 392 s each on 16 vCPUs (AMD EPYC, Intel Xeon).", "r²SCAN-D3 single point, 6 runs (77 to 83 atoms): 11 to 19 s each on 16 vCPUs (AMD EPYC, Intel Xeon).", "HSE06 single point, 6 runs (77 to 83 atoms): 22 to 50 s each on 16 vCPUs (AMD EPYC, Intel Xeon)."]}